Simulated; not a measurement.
{"material": "P2₁2₁2₁ BaSiO₃(001) on Pc Ag₂ZnSiO₄(010)", "family": "junctions of semiconductors and insulators", "design": {"substrate": "Ag2ZnSiO4", "film": "BaSiO3", "fit": 1}, "method": "One abrupt interface between two stoichiometric slabs in vacuum, at 0 K, with the film strained to the substrate. Indices are on the axes of each space group's standard setting. Each crystal was relaxed beforehand in r²SCAN+rVV10 in VASP. The learned potential PET-MAD ranked its faces and endings, and with D3 chose the arrangement, and but for magnetic metals and some other magnets set the film's thinning and inner displacements and each slab's far face, which DFT holds as they are. r²SCAN+rVV10 in our DFT code (PAW, 480 eV, dipole correction) relaxed up to 6 Å on each side of the interface, and the same atoms of each slab alone, for up to three pairs of endings. The values are those of the pair with the highest work of separation less the cost of its two cuts, which is the potential's less what the bare slabs gain in DFT. Band edges are those of the unstrained bulk crystals in HSE06, plus any spin–orbit shift from r²SCAN in VASP, lined up by the atoms' potentials in each slab's middle, and followed to the interface along any field there.", "check_against_measurements": {"summary": "The valence offsets were compared with published measurements on 103 pairs, whatever face was measured, and the conduction offsets on 40, many of them derived from measured gaps. They were 0.91 and 0.93 eV off (root mean square). Half of the valence offsets were within 0.38 eV, but 19 missed by over 1 eV, and the worst by 3.9 eV. Sorted afterwards, those with a face that is said to be made neutral by a partly filled plane, or with a warning of a field, did no better than predicting no change, and those with a gap of over 6 eV were about 1.2 eV off. The work and the dipole are unchecked. About a fifth of the library was added after this comparison: most of its magnets, ordered alloys and semimetals, every crystal of over 24 atoms, and those with Pr, Nd or a noble gas.", "properties": {"valence offset": {"bar": "missed, with a mean error in a change of 0.92 eV, against a bar of 0.35 and 1.76 for predicting no change", "least_change_taken_as_resolved": "0.95 eV"}, "conduction offset": {"bar": "missed, with a mean error in a change of 0.70 eV, against a bar of 0.35 and 1.42 for predicting no change", "least_change_taken_as_resolved": "0.95 eV"}}}, "warnings": ["Nothing tests how far the two crystals would react in time, or whether this interface could be grown. Other faces, endings or oxygen contents can give very different values."], "caution": "Some of these results are doubtful; see the notes after them.", "substrate": {"formula": "Ag2ZnSiO4", "space_group": "Pc", "lattice_lengths_A": [5.418, 5.459, 8.739], "face": "(010)", "cells_in_the_ending": 1, "outer_planes_before_relaxing": "AgZnO, O at 0.3 Å, AgSiO at 0.8 Å, O at 1.4 Å", "on_the_relaxed_bare_face": "each element's outermost atom lies at a depth of 0.0 Å for O, 0.4 Å for Ag, 0.7 Å for Zn and 0.8 Å for Si", "hse06_gap_eV": 2.18, "r2scan_rvv10_gap_without_spin_orbit_coupling_eV": 0.99, "spin_orbit_coupling_included": true, "bare_ionisation_energy_eV": 6.98, "bare_electron_affinity_eV": 4.8}, "film": {"formula": "BaSiO3", "space_group": "P2_12_12_1", "lattice_lengths_A": [4.569, 5.577, 12.419], "face": "(001)", "cells_in_the_ending": 1, "outer_planes_before_relaxing": "O, Ba at 0.3 Å, SiO at 1.0 Å, O at 1.5 Å", "on_the_relaxed_bare_face": "each element's outermost atom lies at a depth of 0.0 Å for O, 0.3 Å for Ba and 1.1 Å for Si", "note": "The lattice lengths are the unstrained crystal's, and the bare levels the strained film's.", "hse06_gap_eV": 6.46, "r2scan_rvv10_gap_without_spin_orbit_coupling_eV": 5.34, "spin_orbit_coupling_included": true, "bare_ionisation_energy_eV": 6.29, "bare_electron_affinity_eV": -0.17}, "fit": "3 cells of BaSiO₃(001) on 2 of Ag₂ZnSiO₄(010), with [010] along [100], in 75.3 Å² and 250 atoms; the film is strained by +1.5% and −3.0% in the plane and +1.0% along its normal", "values": {"valence_offset_eV": -0.96, "conduction_offset_eV": 3.32, "work_of_separation_J_per_m2": 1.12, "shortest_distance_across_A": 1.97, "interface_dipole_eV": -1.65, "alignment": "straddling (type I), with the lower conduction edge in Ag₂ZnSiO₄ and the higher valence edge in Ag₂ZnSiO₄"}, "standard_errors": {}, "definitions": {"valence_offset_eV": "The film's valence edge less the substrate's.", "conduction_offset_eV": "The film's conduction edge less the substrate's.", "work_of_separation_J_per_m2": "The energy to part the interface into two relaxed slabs, with the film still strained.", "shortest_distance_across_A": "The shortest distance between an atom of the substrate and one of the film.", "interface_dipole_eV": "How far joining raises the film's levels against the substrate's, from where a common vacuum level puts them."}, "search": ["the learned potential PET-MAD, with D3's dispersion, relaxed 32 placings, and has a work of separation of 1.09 J/m² for this one", "Ag₂ZnSiO₄ ends, before relaxing and in one cell of its face, in AgZnO, O at 0.3 Å, AgSiO at 0.8 Å, O at 1.4 Å", "BaSiO₃ ends, before relaxing and in one cell of its face, in O, Ba at 0.3 Å, SiO at 1.0 Å, O at 1.5 Å", "BaSiO₃ is chiral, and the search may have laid it in either hand"], "other_endings": [], "bonding": "shortest distance across 1.97 Å (O–Zn, the film's atom first); contacts within 1.17 times their covalent radii and 0.7 Å of both atoms' shortest: O–Zn 2.7 per nm² at 1.97–2.01 Å, O–Ag 1.3 per nm² at 2.30 Å, Ba–O 6.6 per nm² at 2.53–3.04 Å, Ba–Si 1.3 per nm² at 3.13 Å, Ba–Ag 1.3 per nm² at 3.25 Å", "structure": {"cell_A": [[5.418, 0.0, 0.0], [-0.234, 13.894, 0.0], [0.0, 0.0, 57.6]], "symbols": "O Zn Ag O O Ag Si O O Si Ag O O Ag Zn O O Zn Ag O O Ag Si O O Si Ag O O Ag Zn O O Zn Ag O O Ag Si O O Si Ag O O Ag Zn O O Zn Ag O O Ag Si O O Si Ag O O Ag Zn O O Zn Ag O O Ag Si O O Si Ag O O Ag Zn O O Zn Ag O O Ag Si O O Si Ag O O Ag Zn O O Zn Ag O O Ag Si O O Si Ag O O Ag Zn O O Zn Ag O O Ag Si O O Si Ag O O Ag Zn O O Zn Ag O O Ag Si O O Si Ag O O Ag Zn O O Zn Ag O O Ag Si O O Si Ag O O Ag Zn O O Ba O Si O O Si O Ba O O Ba O Si O O Si O Ba O O Ba O Si O O Si O Ba O O Ba O Si O O Si O Ba O O Ba O Si O O Si O Ba O O Ba O Si O O Si O Ba O O Ba O Si O O Si O Ba O O Ba O Si O O Si O Ba O O Ba O Si O O Si O Ba O", "substrate_atoms": 160, "positions_from_the_learned_potential_A": [[2.25, 6.5, 6.7], [0.16, 3.64, 7.43], [0.1, 6.99, 7.17], [1.98, 3.81, 7.06], [4.33, 5.03, 7.44], [2.63, 1.66, 7.2], [2.71, 5.21, 7.55], [4.94, 2.0, 8.16], [2.27, 5.39, 9.15], [-0.01, 1.7, 9.71], [-0.05, 5.24, 9.87], [1.58, 1.45, 9.82], [4.6, 0.39, 10.25], [2.7, 3.42, 10.24], [2.59, 6.92, 10.3], [5.01, 3.04, 10.58], [2.24, 6.5, 12.19], [-0.03, 3.46, 12.44], [-0.05, 6.92, 12.48], [1.87, 3.85, 12.51], [4.27, 4.94, 12.96], [2.66, 1.72, 12.98], [2.66, 5.18, 13.07], [4.98, 1.95, 13.59], [2.21, 5.43, 14.62], [0.01, 1.7, 15.15], [5.31, 5.2, 15.23], [1.62, 1.47, 15.25], [4.64, 0.38, 15.71], [2.72, 3.45, 15.73], [2.62, 6.93, 15.78], [5.01, 3.03, 16.03], [2.24, 6.5, 17.65], [-0.03, 3.46, 17.89], [-0.05, 6.92, 17.94], [1.87, 3.85, 17.97], [4.27, 4.94, 18.42], [2.66, 1.72, 18.44], [2.66, 5.18, 18.53], [4.98, 1.95, 19.05], [2.21, 5.43, 20.08], [0.01, 1.7, 20.61], [5.31, 5.2, 20.69], [1.62, 1.47, 20.71], [4.64, 0.38, 21.16], [2.72, 3.45, 21.19], [2.62, 6.93, 21.24], [5.01, 3.03, 21.49], [2.24, 6.5, 23.11], [-0.03, 3.46, 23.35], [-0.05, 6.92, 23.4], [1.87, 3.85, 23.43], [4.27, 4.94, 23.88], [2.66, 1.72, 23.9], [2.66, 5.18, 23.99], [4.98, 1.95, 24.51], [2.21, 5.43, 25.54], [0.01, 1.7, 26.07], [5.31, 5.2, 26.15], [1.62, 1.47, 26.17], [4.64, 0.38, 26.62], [2.72, 3.45, 26.65], [2.62, 6.93, 26.7], [5.01, 3.03, 26.95], [2.3, 6.54, 28.58], [5.33, 3.35, 28.84], [-0.03, 6.7, 28.76], [1.77, 3.91, 28.83], [4.19, 4.83, 29.34], [2.65, 1.77, 29.16], [2.6, 5.17, 29.42], [4.97, 1.8, 29.94], [2.15, 5.39, 30.98], [0.14, 1.64, 31.47], [5.27, 5.21, 31.53], [1.76, 1.57, 31.41], [4.94, 0.29, 32.16], [2.96, 3.47, 31.89], [2.64, 6.81, 32.23], [5.11, 2.97, 32.31], [2.14, 13.45, 6.7], [0.04, 10.59, 7.43], [0.22, 0.05, 7.17], [1.86, 10.76, 7.06], [4.22, 11.98, 7.44], [2.51, 8.61, 7.2], [2.59, 12.16, 7.55], [4.82, 8.95, 8.16], [2.16, 12.34, 9.15], [-0.13, 8.65, 9.71], [-0.17, 12.18, 9.87], [1.47, 8.4, 9.82], [4.49, 7.34, 10.25], [2.58, 10.36, 10.24], [2.47, 13.86, 10.3], [4.89, 9.99, 10.58], [2.13, 13.45, 12.19], [-0.15, 10.4, 12.44], [-0.17, 13.87, 12.48], [1.76, 10.8, 12.51], [4.15, 11.89, 12.96], [2.54, 8.67, 12.98], [2.54, 12.12, 13.07], [4.86, 8.9, 13.59], [2.09, 12.37, 14.62], [-0.11, 8.65, 15.15], [5.19, 12.15, 15.23], [1.5, 8.42, 15.25], [4.53, 7.33, 15.71], [2.6, 10.4, 15.73], [2.5, 13.88, 15.78], [4.9, 9.97, 16.03], [2.13, 13.45, 17.65], [-0.15, 10.4, 17.89], [-0.17, 13.87, 17.94], [1.76, 10.8, 17.97], [4.15, 11.89, 18.42], [2.54, 8.67, 18.44], [2.54, 12.12, 18.53], [4.86, 8.9, 19.05], [2.09, 12.37, 20.08], [-0.11, 8.65, 20.61], [5.19, 12.15, 20.69], [1.5, 8.42, 20.71], [4.53, 7.33, 21.16], [2.6, 10.4, 21.19], [2.5, 13.88, 21.24], [4.9, 9.97, 21.49], [2.13, 13.45, 23.11], [-0.15, 10.4, 23.35], [-0.17, 13.87, 23.4], [1.76, 10.8, 23.43], [4.15, 11.89, 23.88], [2.54, 8.67, 23.9], [2.54, 12.12, 23.99], [4.86, 8.9, 24.51], [2.09, 12.37, 25.54], [-0.11, 8.65, 26.07], [5.19, 12.15, 26.15], [1.5, 8.42, 26.17], [4.53, 7.33, 26.62], [2.6, 10.4, 26.65], [2.5, 13.88, 26.7], [4.9, 9.97, 26.95], [2.2, 13.43, 28.57], [-0.13, 10.36, 28.81], [-0.09, 13.76, 28.8], [1.74, 10.85, 29.09], [4.17, 11.83, 29.36], [2.6, 8.72, 29.47], [2.59, 12.18, 29.56], [5.0, 8.72, 29.82], [2.27, 12.59, 31.12], [-0.1, 8.57, 31.42], [-0.04, 11.96, 31.46], [1.49, 8.29, 31.73], [4.51, 7.3, 32.09], [2.65, 10.42, 32.08], [2.98, 0.3, 32.22], [4.91, 9.9, 32.25], [3.59, 12.83, 50.9], [5.15, 10.57, 50.58], [0.95, 12.8, 50.01], [2.5, 13.12, 49.79], [2.59, 10.13, 49.4], [2.94, 12.45, 48.3], [3.08, 10.83, 47.97], [4.65, 10.53, 47.81], [0.39, 12.91, 47.1], [2.12, 10.5, 46.74], [4.78, 12.73, 44.7], [3.16, 10.42, 44.36], [1.9, 12.83, 43.73], [0.36, 12.48, 43.49], [0.31, 10.85, 43.1], [-0.14, 13.16, 42.05], [-0.16, 10.15, 41.66], [3.71, 10.43, 41.42], [2.45, 12.69, 40.81], [0.84, 10.47, 40.46], [3.41, 12.89, 38.44], [5.13, 10.55, 38.1], [0.86, 12.82, 37.43], [2.4, 13.16, 37.23], [2.54, 10.13, 36.91], [2.94, 12.46, 35.83], [3.03, 10.84, 35.48], [4.6, 10.56, 35.36], [0.29, 12.88, 34.56], [2.01, 10.56, 34.31], [3.74, 3.57, 50.9], [5.31, 1.3, 50.58], [1.1, 3.54, 50.01], [2.65, 3.85, 49.79], [2.74, 0.86, 49.4], [3.1, 3.19, 48.3], [3.23, 1.56, 47.97], [4.8, 1.27, 47.81], [0.55, 3.65, 47.1], [2.28, 1.23, 46.74], [4.93, 3.47, 44.7], [3.31, 1.16, 44.36], [2.06, 3.56, 43.73], [0.52, 3.21, 43.49], [0.47, 1.59, 43.1], [0.02, 3.9, 42.05], [-0.01, 0.88, 41.66], [3.86, 1.17, 41.42], [2.61, 3.43, 40.81], [0.99, 1.2, 40.46], [3.57, 3.6, 38.29], [5.29, 1.29, 38.1], [1.02, 3.52, 37.36], [2.56, 3.83, 37.08], [2.7, 0.87, 36.8], [3.01, 3.1, 35.62], [3.31, 1.46, 35.35], [4.89, 1.28, 35.36], [0.46, 3.73, 34.6], [2.51, 0.88, 34.09], [3.67, 8.2, 50.9], [5.23, 5.94, 50.58], [1.02, 8.17, 50.01], [2.57, 8.48, 49.79], [2.67, 5.5, 49.4], [3.02, 7.82, 48.3], [3.16, 6.19, 47.97], [4.73, 5.9, 47.81], [0.47, 8.28, 47.1], [2.2, 5.86, 46.74], [4.85, 8.1, 44.7], [3.24, 5.79, 44.36], [1.98, 8.19, 43.73], [0.44, 7.84, 43.49], [0.39, 6.22, 43.1], [-0.06, 8.53, 42.05], [-0.08, 5.52, 41.66], [3.78, 5.8, 41.42], [2.53, 8.06, 40.81], [0.91, 5.83, 40.46], [3.48, 8.12, 38.39], [5.2, 5.92, 38.06], [0.92, 8.17, 37.42], [2.47, 8.48, 37.21], [2.54, 5.43, 36.61], [2.97, 7.84, 35.75], [3.16, 6.25, 35.3], [4.72, 5.95, 35.24], [0.36, 8.44, 34.51], [2.27, 6.0, 33.99]], "relaxed_positions_A": [[2.25, 6.5, 6.7], [0.16, 3.64, 7.43], [0.1, 6.99, 7.17], [1.98, 3.81, 7.06], [4.33, 5.03, 7.44], [2.63, 1.66, 7.2], [2.71, 5.21, 7.55], [4.94, 2.0, 8.16], [2.27, 5.39, 9.15], [-0.01, 1.7, 9.71], [-0.05, 5.24, 9.87], [1.58, 1.45, 9.82], [4.6, 0.39, 10.25], [2.7, 3.42, 10.24], [2.59, 6.92, 10.3], [5.01, 3.04, 10.58], [2.24, 6.5, 12.19], [-0.03, 3.46, 12.44], [-0.05, 6.92, 12.48], [1.87, 3.85, 12.51], [4.27, 4.94, 12.96], [2.66, 1.72, 12.98], [2.66, 5.18, 13.07], [4.98, 1.95, 13.59], [2.21, 5.43, 14.62], [0.01, 1.7, 15.15], [5.31, 5.2, 15.23], [1.62, 1.47, 15.25], [4.64, 0.38, 15.71], [2.72, 3.45, 15.73], [2.62, 6.93, 15.78], [5.01, 3.03, 16.03], [2.24, 6.5, 17.65], [-0.03, 3.46, 17.89], [-0.05, 6.92, 17.94], [1.87, 3.85, 17.97], [4.27, 4.94, 18.42], [2.66, 1.72, 18.44], [2.66, 5.18, 18.53], [4.98, 1.95, 19.05], [2.21, 5.43, 20.08], [0.01, 1.7, 20.61], [5.31, 5.2, 20.69], [1.62, 1.47, 20.71], [4.64, 0.38, 21.16], [2.72, 3.45, 21.19], [2.62, 6.93, 21.24], [5.01, 3.03, 21.49], [2.24, 6.5, 23.11], [-0.03, 3.46, 23.35], [-0.05, 6.92, 23.4], [1.87, 3.85, 23.43], [4.27, 4.94, 23.88], [2.66, 1.72, 23.9], [2.66, 5.18, 23.99], [4.98, 1.95, 24.51], [2.21, 5.43, 25.54], [0.01, 1.7, 26.07], [5.31, 5.2, 26.15], [1.62, 1.47, 26.17], [4.64, 0.38, 26.62], [2.72, 3.45, 26.65], [2.62, 6.93, 26.7], [5.01, 3.03, 26.95], [2.3, 6.56, 28.59], [5.33, 3.34, 28.84], [-0.02, 6.69, 28.76], [1.77, 3.91, 28.82], [4.19, 4.83, 29.33], [2.67, 1.8, 29.16], [2.6, 5.18, 29.42], [4.98, 1.78, 29.93], [2.16, 5.38, 30.99], [0.15, 1.64, 31.46], [5.27, 5.24, 31.52], [1.78, 1.56, 31.39], [4.95, 0.29, 32.16], [2.98, 3.46, 31.9], [2.64, 6.82, 32.23], [5.14, 2.99, 32.29], [2.14, 13.45, 6.7], [0.04, 10.59, 7.43], [0.22, 0.05, 7.17], [1.86, 10.76, 7.06], [4.22, 11.98, 7.44], [2.51, 8.61, 7.2], [2.59, 12.16, 7.55], [4.82, 8.95, 8.16], [2.16, 12.34, 9.15], [-0.13, 8.65, 9.71], [-0.17, 12.18, 9.87], [1.47, 8.4, 9.82], [4.49, 7.34, 10.25], [2.58, 10.36, 10.24], [2.47, 13.86, 10.3], [4.89, 9.99, 10.58], [2.13, 13.45, 12.19], [-0.15, 10.4, 12.44], [-0.17, 13.87, 12.48], [1.76, 10.8, 12.51], [4.15, 11.89, 12.96], [2.54, 8.67, 12.98], [2.54, 12.12, 13.07], [4.86, 8.9, 13.59], [2.09, 12.37, 14.62], [-0.11, 8.65, 15.15], [5.19, 12.15, 15.23], [1.5, 8.42, 15.25], [4.53, 7.33, 15.71], [2.6, 10.4, 15.73], [2.5, 13.88, 15.78], [4.9, 9.97, 16.03], [2.13, 13.45, 17.65], [-0.15, 10.4, 17.89], [-0.17, 13.87, 17.94], [1.76, 10.8, 17.97], [4.15, 11.89, 18.42], [2.54, 8.67, 18.44], [2.54, 12.12, 18.53], [4.86, 8.9, 19.05], [2.09, 12.37, 20.08], [-0.11, 8.65, 20.61], [5.19, 12.15, 20.69], [1.5, 8.42, 20.71], [4.53, 7.33, 21.16], [2.6, 10.4, 21.19], [2.5, 13.88, 21.24], [4.9, 9.97, 21.49], [2.13, 13.45, 23.11], [-0.15, 10.4, 23.35], [-0.17, 13.87, 23.4], [1.76, 10.8, 23.43], [4.15, 11.89, 23.88], [2.54, 8.67, 23.9], [2.54, 12.12, 23.99], [4.86, 8.9, 24.51], [2.09, 12.37, 25.54], [-0.11, 8.65, 26.07], [5.19, 12.15, 26.15], [1.5, 8.42, 26.17], [4.53, 7.33, 26.62], [2.6, 10.4, 26.65], [2.5, 13.88, 26.7], [4.9, 9.97, 26.95], [2.21, 13.45, 28.58], [-0.12, 10.35, 28.82], [-0.08, 13.74, 28.79], [1.74, 10.86, 29.07], [4.17, 11.84, 29.34], [2.6, 8.75, 29.48], [2.59, 12.18, 29.55], [4.99, 8.71, 29.81], [2.28, 12.57, 31.12], [-0.1, 8.58, 31.41], [-0.05, 11.98, 31.46], [1.49, 8.29, 31.7], [4.51, 7.31, 32.1], [2.66, 10.39, 32.11], [2.99, 0.29, 32.22], [4.93, 9.92, 32.23], [3.6, 12.82, 50.88], [5.17, 10.55, 50.57], [0.96, 12.79, 50.0], [2.51, 13.1, 49.77], [2.6, 10.11, 49.38], [2.96, 12.44, 48.29], [3.09, 10.81, 47.95], [4.66, 10.52, 47.79], [0.41, 12.9, 47.09], [2.14, 10.48, 46.72], [4.79, 12.72, 44.68], [3.17, 10.41, 44.34], [1.92, 12.81, 43.71], [0.38, 12.46, 43.47], [0.33, 10.84, 43.09], [-0.12, 13.15, 42.03], [-0.15, 10.14, 41.65], [3.72, 10.42, 41.41], [2.47, 12.68, 40.8], [0.85, 10.45, 40.44], [3.42, 12.89, 38.43], [5.13, 10.55, 38.1], [0.86, 12.82, 37.45], [2.4, 13.15, 37.23], [2.54, 10.13, 36.91], [2.92, 12.46, 35.82], [3.03, 10.84, 35.48], [4.6, 10.56, 35.35], [0.29, 12.88, 34.56], [2.0, 10.55, 34.31], [3.76, 3.56, 50.88], [5.32, 1.29, 50.57], [1.12, 3.52, 50.0], [2.67, 3.84, 49.77], [2.76, 0.85, 49.38], [3.11, 3.18, 48.29], [3.25, 1.55, 47.95], [4.82, 1.25, 47.79], [0.56, 3.64, 47.09], [2.29, 1.22, 46.72], [4.95, 3.46, 44.68], [3.33, 1.15, 44.34], [2.07, 3.55, 43.71], [0.54, 3.2, 43.47], [0.48, 1.58, 43.09], [0.04, 3.88, 42.03], [0.01, 0.87, 41.65], [3.88, 1.16, 41.41], [2.63, 3.41, 40.8], [1.01, 1.19, 40.44], [3.58, 3.6, 38.27], [5.28, 1.29, 38.09], [1.01, 3.52, 37.37], [2.55, 3.82, 37.08], [2.7, 0.87, 36.79], [3.0, 3.1, 35.61], [3.3, 1.46, 35.35], [4.89, 1.29, 35.36], [0.45, 3.73, 34.6], [2.51, 0.89, 34.08], [3.68, 8.19, 50.88], [5.25, 5.92, 50.57], [1.04, 8.15, 50.0], [2.59, 8.47, 49.77], [2.68, 5.48, 49.38], [3.03, 7.81, 48.29], [3.17, 6.18, 47.95], [4.74, 5.89, 47.79], [0.49, 8.27, 47.09], [2.21, 5.85, 46.72], [4.87, 8.09, 44.68], [3.25, 5.78, 44.34], [2.0, 8.18, 43.71], [0.46, 7.83, 43.47], [0.41, 6.21, 43.09], [-0.04, 8.51, 42.03], [-0.07, 5.5, 41.65], [3.8, 5.79, 41.41], [2.55, 8.05, 40.8], [0.93, 5.82, 40.44], [3.48, 8.12, 38.38], [5.2, 5.91, 38.06], [0.92, 8.17, 37.43], [2.46, 8.48, 37.2], [2.54, 5.43, 36.61], [2.95, 7.84, 35.73], [3.15, 6.25, 35.3], [4.72, 5.96, 35.24], [0.34, 8.43, 34.51], [2.26, 5.99, 33.98]], "largest_force_eV_per_A": 0.034}, "notes_on_the_results": {"warnings": ["The slab of BaSiO₃ carries a field, by which its levels are put 0.13 eV higher at the interface than in its middle. The values are less sure for that."]}, "run_times": ["structure search with the learned potential PET-MAD and D3 (250 atoms): 693 s on 16 vCPUs (AMD EPYC).", "r²SCAN+rVV10 potentials and edges of a bulk crystal in our DFT code, 2 runs (16 to 20 atoms): 14 s each on 16 vCPUs (AMD EPYC, Intel Xeon).", "HSE06 band edges of a bulk crystal in our DFT code, 2 runs (16 to 20 atoms): 12 to 18 s each on 16 vCPUs (AMD EPYC).", "r²SCAN+rVV10 relaxation of a slab in our DFT code, 3 runs (90 to 250 atoms): 77 to 716 s each on 16 vCPUs (AMD EPYC).", "r²SCAN+rVV10 single point of a slab in our DFT code, 3 runs (90 to 250 atoms): 39 to 490 s each on 16 vCPUs (AMD EPYC)."]}